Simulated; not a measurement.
{"film": "amorphous In–Zn oxide (In:Zn = 1:2)", "defect": "an oxygen vacancy", "series": "Oxygen vacancies in amorphous In–Zn oxide (In:Zn = 1:2), from site to site", "method": "Plane-wave PAW DFT in our DFT code, at the one k-point (¼, ¼, ¼) and at the film's own fixed lattice. r²SCAN found the structures, with the middle of a smooth cutoff at 330 eV in the searches and then at 540 eV. HSE06, DD-PBE0 and HISS are single points at those structures, at 510 eV. DD-PBE0 has 1/ε∞ = 0.249 of exact exchange, by the film's calculated ε∞, and HISS is a double range-separated hybrid. An even number of electrons was relaxed without spin, and then tested for a lower magnetic state in r²SCAN, but in the hybrids only at saddles with a narrow gap. \"HSE06, relaxed\" is no single point, but has each structure converged again in HSE06. At each charge DFT relaxed starting structures about the site, and for a full shell that stayed there a learned potential proposed more. The lowest form at the site was taken, which needn't be the lowest in the cell. Where hops were searched, it then settled, step by step, into any lower minimum that it reaches with its electrons kept, either over less than 0.2 eV or, if that minimum is no hop away, by a way no higher than its lowest hop. Values are for the settled form unless they say otherwise. A vacancy lies at that O site of the perfect film which is left over when all O are matched to those by the least movement, so it can move while trapped electrons stay on some of the same metals. An ionised one often settles at another site, and its main level then includes that move. Annealing, which wasn't done, would let an ionised one find lower sites and the glass close up further about it, and so raise its levels. A hop moves an O or H by over 1.5 Å to another site, or changes what an H is bonded to. It keeps any trapped electrons at every minimum and saddle on its way, and in r²SCAN has a barrier back of at least 0.15 eV. Its barrier is r²SCAN's highest saddle over the start, with no zero-point energy or correction for images. Where it has several, those within 0.1 eV of that one were tested too, and some lower ones, as where its prefactor is large. Its rate adds the waiting time over any of them that lengthens the wait by a quarter or more in some method. An untested one may still be the slowest. A rate is along that one way, and counts no time in any minimum but the start. A hop's end may fall further. A single hop may be undone, so these aren't the activation energies of diffusion. Climbing-image nudged elastic bands (NEBs) ran towards the likeliest neighbouring minima. A saddle was sought at each hump, and any that converged was relaxed down both sides, until saddles, or NEBs with no hump, joined the two ends, or a few rounds had run. The lowest hops found are given, with each sort of end in turn. Rates are from harmonic transition-state theory with quantum modes and no thermal expansion, times Skodje and Truhlar's tunnelling factor for a parabolic barrier. A prefactor is one saddle's rate divided by exp(−barrier/kT), so it includes the zero-point energy, which the barrier leaves out. Every method's rate has r²SCAN's prefactor, in which any other mode within 15 cm⁻¹ of zero counts as 15. The modes are the whole cell's, at the lower cutoff. Structures and charges are r²SCAN's. In, Ga and Zn count as bonded to O within 2.65, 2.35 and 2.5 Å, and to H within 2.45, 2.2 and 2.25. A bond to O is broken or made if it passes that by 0.15 Å on both sides. Coordinates are in Å from the O, the vacant site, the H or the middle of two H.", "film's_making": "The film is modelled by 7 cubic, periodic and stoichiometric cells of 156 atoms, with no surface and no hydrogen of their own. A learned potential cooled each from a melt, at 10 K/ps from 1,900 to 700 K, at no pressure. 1 more of this film's cells was dropped for beginning to crystallise. r²SCAN relaxed the cells to zero pressure, though a cube keeps a shear stress of about 1 GPa, and aged them: it put a vacancy (neutral, and +2) or a proton at each O, or a hydride beside each metal atom, relaxed, undid that and relaxed again, and kept any form that was over 0.04 eV lower with no O–O or metal–metal bond. A wider search can still find lower ones. A sputtered or ALD film isn't made so, and its structure may differ.", "known_errors": "At 34 sites r²SCAN's search was repeated with twice the effort and another seed. Of their 50 lowest barriers, 37 stayed within 0.05 eV. The rest moved by a median of 24%, and three several-fold, mostly as the defect began in another form. At the full cutoff and with opposite finite differences, 12 hops' r²SCAN prefactors moved by 0.08 of a decade (root mean square; 20%), but the harmonic approximation itself wasn't tested. Converged again in cells eight times as large, in r²SCAN at the lower cutoff, 61 barriers moved by 0.10 eV (root mean square; 12% of their mean), and most where the defect rearranges the film widely. Nine more had saddles whose filled level lay over r²SCAN's conduction edge or within 0.3 eV of it, and at least four of those ionised. Even with their electrons kept at the defect, the nine fell by 25% on average (17% in HSE06 at those structures), and two by over 75%. At the same structures, 31 r²SCAN barriers differed in VASP by 0.05 eV (root mean square; 6%). Against the RPA at the same structures, 36 barriers of defects with H were on average 12% lower in r²SCAN, and 7 to 8% in HSE06 and DD-PBE0, while HISS's scattered by 12%. For 24 of bare vacancies, the root mean square difference was 5% in HSE06 and DD-PBE0, 10% in r²SCAN and 14% in HISS. ", "lab_check": "We found no measured barrier or rate that is known to be this defect's, so these values are unchecked. Models of films' anneals and transistors' drift that were built on like calculations have missed their tests against measurements.", "cell": {"atoms": "In24 Zn48 O84", "side_Å": 12.48, "film's_density_g/cm³": 6.17}, "site": "cell 5, site 81 (In4), an O that was chosen at random, apart from its cell's others", "charges": [{"charge": "+2", "start": {"vacant_O_site_in_the_perfect_film,_which_isn't_the_chosen_one": {"its_metals_(and_how_many_O_each_has)": "Zn at 1.99 Å (4 O), In at 2.07 Å (5 O), In at 2.17 Å (6 O), In at 2.32 Å (6 O)", "Bader_charge_e": -1.29, "electron's_potential_energy_over_the_mean_at_O_eV": 0.15}}, "search": "25 relaxations at neighbouring places, 64 NEBs and 59 saddles", "hops": [{"hop": "the vacancy moves", "saddles_on_the_way": 2, "film's_change": {"furthest_move": "O by 2.74 Å", "move_over_0.5_Å": "4 O and 1 Zn", "bonds_broken": "3 In–O and 3 Zn–O", "bonds_made": "2 In–O and 4 Zn–O"}, "saddle": {"its_unstable_mode_moves_most": "O", "moving_O's_metals": "Zn at 2.01 Å (5 O), In at 2.07 Å (5 O), In at 2.28 Å (6 O)", "atoms_within_3.5_Å_of_the_moving_O_xyz": "O 0.00 0.00 0.00; Zn -0.22 -1.35 -1.46; In 1.72 1.13 0.23; In -0.89 -0.21 2.09; O -1.58 -0.10 -2.12; O 1.25 0.29 2.32; In -1.07 1.91 -1.66; In 1.39 -2.40 0.93; O -0.38 -2.25 1.91; O 0.92 2.65 -1.17; Zn -3.00 -0.14 -0.73; O -2.83 -0.84 1.05; O 2.93 -1.30 0.14; O 0.76 -3.07 -0.98; O 1.84 0.48 -2.75; O -2.84 1.83 -0.35", "imaginary_wavenumber_cm⁻¹": 80}, "end": {"metals_about_the_emptied_site": "In3Zn"}, "end_over_the_start_eV": {"r²SCAN": -0.38, "HSE06": -0.3, "DD-PBE0": -0.3, "HISS": -0.14, "HSE06, relaxed": -0.31}, "barrier's_range_across_methods": {"eV": 0.31, "percent_of_their_mean": 72}, "repeats": [{"method": "Exact exchange with RPA correlation in our DFT code, on r²SCAN's orbitals, with a screening cutoff of 200 eV and at the same k-point and structures. The program warns of so coarse a mesh, but in one InGaZnO₄ cell a 2×2×2 one moved a level and two barriers by under 0.01 eV (about 1% of a barrier)."}], "zero-point_change_eV": -0.08, "other_saddles_that_slow_it": [{"over_r²SCAN's_highest_eV": {"r²SCAN": -0.1, "HSE06": -0.16, "DD-PBE0": -0.16, "HISS": -0.26}, "imaginary_wavenumber_cm⁻¹": 79, "zero-point_change_eV": -0.03, "prefactor_THz": {"100 °C": 5.7, "250 °C": 5.2, "400 °C": 5.0}}], "rates": {"100 °C": {"prefactor_THz": 570.0, "log10_of_the_rate_per_second": {"r²SCAN": 10.0, "HSE06": 9.0, "DD-PBE0": 9.0, "HISS": 6.5, "HSE06, relaxed": 9.1}, "range_in_decades": 3.4}, "250 °C": {"prefactor_THz": 440.0, "log10_of_the_rate_per_second": {"r²SCAN": 10.7, "HSE06": 10.2, "DD-PBE0": 10.2, "HISS": 8.7, "HSE06, relaxed": 10.3}, "range_in_decades": 2.1}, "400 °C": {"prefactor_THz": 400.0, "log10_of_the_rate_per_second": {"r²SCAN": 11.2, "HSE06": 10.8, "DD-PBE0": 10.8, "HISS": 9.8, "HSE06, relaxed": 10.8}, "range_in_decades": 1.4}}, "notes": ["Its rates count the other saddle given too, while the barrier and the prefactor beside them are those of r²SCAN's highest alone. A height over it is from single points at both saddles, as the search left them, with spin tested only at a narrow gap. Relaxed HSE06 takes HSE06's."]}, {"hop": "the vacancy moves", "saddles_on_the_way": 1, "film's_change": {"furthest_move": "O by 2.90 Å", "move_over_0.5_Å": "5 O, 1 Zn and 1 In", "bonds_broken": "4 In–O and 6 Zn–O", "bonds_made": "2 In–O and 4 Zn–O"}, "saddle": {"its_unstable_mode_moves_most": "O", "moving_O's_metals": "Zn at 1.96 Å (4 O), Zn at 1.99 Å (5 O), In at 2.07 Å (5 O)", "atoms_within_3.5_Å_of_the_moving_O_xyz": "O 0.00 0.00 0.00; Zn -1.94 -0.24 0.23; Zn 0.82 -1.71 -0.61; In -0.14 1.91 -0.79; O 2.46 -0.90 0.04; O -1.98 1.75 0.46; In 0.07 -0.40 2.87; O -1.86 -1.09 1.96; In 2.66 1.01 0.86; O 1.93 2.52 -0.45; O 0.74 -2.26 2.17; O -0.98 -3.05 -0.42; O -2.90 -0.82 -1.37; O 0.51 1.65 -2.83; O 0.75 -2.10 -2.62; In -1.41 -2.13 -2.34; Zn -1.29 2.46 2.11"}, "end": {"metals_about_the_emptied_site": "In2Zn2"}, "end_over_the_start_eV": {"r²SCAN": -0.25, "HSE06": -0.28, "DD-PBE0": -0.28, "HISS": -0.3, "HSE06, relaxed": -0.27}, "barrier_eV": {"r²SCAN": 0.5, "HSE06": 0.46, "DD-PBE0": 0.46, "HISS": 0.47}, "barrier's_range_across_methods": {"eV": 0.03, "percent_of_their_mean": 7}, "notes": ["At the saddle, a run in relaxed HSE06 failed.", "It has no rates, as the start or the saddle has another imaginary mode, or the saddle none."]}, {"hop": "the vacancy moves", "saddles_on_the_way": 2, "at_the_highest": "a rearrangement on the way", "film's_change": {"furthest_move": "O by 2.83 Å", "move_over_0.5_Å": "8 O and 1 Zn", "bonds_broken": "3 In–O and 5 Zn–O", "bonds_made": "2 In–O and 6 Zn–O"}, "saddle": {"its_unstable_mode_moves_most": "O", "moving_O's_metals": "Zn at 1.87 Å (3 O), In at 2.03 Å (5 O), In at 2.24 Å (6 O)", "atoms_within_3.5_Å_of_the_moving_O_xyz": "O 0.00 0.00 0.00; Zn -1.35 1.23 -0.38; In -0.25 -1.78 0.93; In 1.98 -0.21 -1.02; Zn 1.87 0.52 1.73; O 2.00 -1.48 0.89; O 2.47 1.51 0.12; O -2.46 0.37 -1.65; O 1.32 1.23 -2.50; O 0.58 1.68 2.54; O -0.78 2.99 -0.54; In -0.65 0.46 -3.05; O 1.78 -2.04 -1.95; O -2.37 -2.37 -0.15; Zn -0.02 3.20 1.40", "imaginary_wavenumber_cm⁻¹": 56}, "end": {"metals_about_the_emptied_site": "Zn4"}, "end_over_the_start_eV": {"r²SCAN": 0.31, "HSE06": 0.24, "DD-PBE0": 0.25, "HISS": 0.11}, "barrier_eV": {"r²SCAN": 0.68, "HSE06": 0.65, "DD-PBE0": 0.65, "HISS": 0.48, "HSE06, relaxed": 0.65}, "barrier's_range_across_methods": {"eV": 0.2, "percent_of_their_mean": 32}, "zero-point_change_eV": 0.06, "other_saddles_that_slow_it": [{"over_r²SCAN's_highest_eV": {"r²SCAN": -0.01, "HSE06": -0.02, "DD-PBE0": -0.02, "HISS": 0.02}, "imaginary_wavenumber_cm⁻¹": 88, "zero-point_change_eV": 0.06, "prefactor_THz": {"100 °C": 0.84, "250 °C": 1.2, "400 °C": 1.4}}], "rates": {"100 °C": {"prefactor_THz": 0.71, "log10_of_the_rate_per_second": {"r²SCAN": 2.4, "HSE06": 2.9, "DD-PBE0": 2.9, "HISS": 5.0, "HSE06, relaxed": 2.9}, "range_in_decades": 2.5}, "250 °C": {"prefactor_THz": 1.0, "log10_of_the_rate_per_second": {"r²SCAN": 5.2, "HSE06": 5.6, "DD-PBE0": 5.6, "HISS": 7.0, "HSE06, relaxed": 5.5}, "range_in_decades": 1.8}, "400 °C": {"prefactor_THz": 1.2, "log10_of_the_rate_per_second": {"r²SCAN": 6.7, "HSE06": 7.0, "DD-PBE0": 7.0, "HISS": 8.1, "HSE06, relaxed": 7.0}, "range_in_decades": 1.4}}, "notes": ["At the end, relaxing in HSE06 led to another structure, with a move of 0.7 Å, so that has no value.", "Its rates count the other saddle given too, while the barrier and the prefactor beside them are those of r²SCAN's highest alone. A height over it is from single points at both saddles, as the search left them, with spin tested only at a narrow gap. Relaxed HSE06 takes HSE06's."]}]}], "note_on_the_runs": "A run of rough relaxations has up to four, with the time of all and the steps of the longest.", "run_times": ["rough r²SCAN relaxations of a search, in our DFT code, 10 runs (155 atoms): 33 to 301 s each on 8 vCPUs (AMD EPYC).", "rough r²SCAN bands, with their saddles and descents, in our DFT code, 64 runs (155 atoms): 61 to 1,280 s each on 8 vCPUs (AMD EPYC, Intel Xeon).", "r²SCAN saddle search and single point, in our DFT code, 3 runs (155 atoms): 164 to 272 s each on 8 vCPUs (AMD EPYC, Intel Xeon).", "single points in HSE06, DD-PBE0, HISS, with the search for lower states, in our DFT code, 6 runs (155 atoms): 38 to 71 s each on one H100.", "HSE06 saddle search and single point, in our DFT code, 2 runs (155 atoms): 30 to 31 s each on one H100.", "r²SCAN relaxation and single point, in our DFT code, 3 runs (155 atoms): 159 to 253 s each on 8 vCPUs (AMD EPYC, Intel Xeon).", "HSE06 relaxation and single point, in our DFT code, 3 runs (155 atoms): 21 to 24 s each on one H100.", "the whole cell's rough r²SCAN force constants, by finite differences, in our DFT code, 6 runs (155 atoms): 147 to 179 s each on one H100.", "single point with r²SCAN, then the RPA, in our DFT code, 2 runs (155 atoms): 75 to 80 s each on one H100.", "single points in r²SCAN, HSE06, DD-PBE0, HISS, with the search for lower states, in our DFT code, 4 runs (155 atoms): 37 to 39 s each on one H100."]}